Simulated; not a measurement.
{"formula": "Ca2Ga2Sn2O9", "space_group": "Pbcn", "property": "Bader charges", "method": {"name": "r²SCAN, with Bader's analysis of the density", "program": "our DFT code", "known_error": "In our tests on over 100 crystals, our DFT code's and VASP's mean charges of an element differed by 0.01 e in the median, and by about 0.3 e at most, in perchlorates, where our DFT code's match a calculation with all the electrons."}, "notes": ["A Bader charge is not an oxidation state: in a salt it's usually smaller, and in an alloy it also counts how the atoms share the space.", "Our own script averages the atoms' charges, and gives any maximum of the density on a bond between two like atoms of a non-metal or metalloid to those atoms.", "The values leave out spin–orbit coupling.", "The remaining notes are on the crystal's structure and ground state.", "The gap in r²SCAN is typically 20 to 30% too narrow, by our tests."], "structure": {"cell": {"a": 8.975, "b": 5.558, "c": 15.225}, "sites": [["Ca", "8d", 0.0693, 0.1359, 0.1481], ["Ga", "8d", 0.1525, 0.3101, 0.5262], ["Sn", "8d", 0.1557, 0.3636, 0.8324], ["O", "4c", 0, 0.4788, 0.25], ["O", "8d", 0.0237, 0.2143, 0.9251], ["O", "8d", 0.1582, 0.3115, 0.4048], ["O", "8d", 0.1679, 0.0348, 0.7722], ["O", "8d", 0.2232, 0.4159, 0.0768]], "relaxed_in": "r²SCAN", "starting_structure": "a guess, made by putting other elements into another crystal's structure, and relaxing or resizing it with learned potentials"}, "values": {"mean_charges_e": {"Ca": 1.62, "Ga": 1.93, "Sn": 2.55, "O": -1.35}, "mean_basin_volumes_Å3": {"Ca": 11.7, "Ga": 8.6, "Sn": 10.3, "O": 14.3}}, "ground_state": {"method": "r²SCAN", "program": "our DFT code", "energy_above_hull_meV_per_atom": 0, "magnetic_order": "none"}, "run_times": {"this_property": ["Our DFT code, r²SCAN single point with Bader charges (60 atoms, 60 k-points): 47 s on 16 vCPUs (Intel Xeon)."]}}